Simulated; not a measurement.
{"material": "P6/mmm BaAg₅(0001) on Fd-3m MgAl₂O₄(111)", "family": "metals on semiconductors and insulators", "design": {"substrate": "MgAl2O4", "film": "BaAg5", "fit": 1}, "method": "One abrupt interface between two stoichiometric slabs in vacuum, at 0 K, with the film strained to the substrate. Indices are on the axes of each space group's standard setting. Each crystal was relaxed beforehand in r²SCAN+rVV10 in VASP. The learned potential PET-MAD ranked its faces and endings, and with D3 chose the arrangement, and but for magnetic metals and some other magnets set the film's thinning and inner displacements and each slab's far face, which DFT holds as they are. r²SCAN+rVV10 in our DFT code (PAW, 480 eV, dipole correction) relaxed up to 6 Å on each side of the interface, and the same atoms of each slab alone, for up to three pairs of endings. The values are those of the pair with the highest work of separation less the cost of its two cuts, which is the potential's less what the bare slabs gain in DFT. Band edges are those of the unstrained bulk crystals in HSE06, plus any spin–orbit shift from r²SCAN in VASP, lined up by the atoms' potentials in each slab's middle, and followed to the interface along any field there.", "check_against_measurements": {"summary": "The barriers were compared with published measurements on 249 pairs, whatever face was measured and with a pair's two barriers related by its measured gap, and were 0.45 eV off for electrons and 0.53 for holes (root mean square), with the largest misses on wide gaps. Their differences between two substrates under one metal beat predicting none, though for electrons only narrowly without the gaps of over 5 eV, but those between two metals on one substrate didn't: they were 0.44 eV off against 0.38, though 70% of those measured at 0.2 eV or more had the right sign. The works were compared with those of 62 pairs, mostly from liquid drops on ceramics or glass and then raised by 28% (the median by which the solid metals' calculated surface energies exceed their liquids' measured surface tensions), and were 0.76 J/m² too high on average, most of all on nitrides, SiC and diamond, and their differences were worse than predicting none (1.04 against 0.54 J/m²). The dipole is unchecked. Where two metals' barriers were calculated to differ by 0.65 eV or more, the measured difference was typically a third of that, so a ranking of metals is the calculation's, and may not hold in real contacts. The 25 electron barriers that were calculated at 0.6 eV or less, with 1.5 eV or more for holes, were 0.5 eV too low on average. About a fifth of the library was added after this comparison: most of its magnets, ordered alloys and semimetals, every crystal of over 24 atoms, and those with Pr, Nd or a noble gas. Eleven electron barriers with those metals, seven of them Cr's, were then 0.77 eV off, or 0.43 without Cr on BN, which was 2.2 eV too low. Three more were stopped unfinished.", "properties": {"electron barrier": {"bar": "missed, with an error in a change of substrate of 0.63 eV, against a bar of 0.40 and 1.31 for predicting no change", "least_change_taken_as_resolved": "0.65 eV"}, "hole barrier": {"bar": "missed, with an error in a change of substrate of 0.80 eV, against a bar of 0.40 and 1.71 for predicting no change", "least_change_taken_as_resolved": "0.8 eV"}}, "failed": {"a barrier's change between two metals on one substrate": "an error of 0.44 eV, against a bar of 0.40 and 0.38 for predicting no change", "work of separation": "an error in a change of 1.04 J/m², against a bar of 0.45 and 0.54 for predicting no change"}}, "known_limit": "Against measurements of liquid metals on crystals with a gap, this method's works of separation did worse than predicting no change. They are those of ideal, clean faces, and can be many times the measured ones, above all on diamond, SiC and nitrides. Our DFT code often warns that a k-mesh, which is shifted off Γ, lacks the crystal's symmetry. For 107 bulk crystals with that warning, the HSE06 gaps were within 0.1 eV of VASP's. Its effect on the slabs is untested.", "warnings": ["Nothing tests how far the two crystals would react in time, or whether this interface could be grown. Other faces, endings or oxygen contents can give very different values."], "caution": "Some of these results are doubtful; see the notes after them.", "substrate": {"formula": "MgAl2O4", "space_group": "Fd-3m", "lattice_lengths_A": [8.062, 8.062, 8.062], "face": "(111)", "cells_in_the_ending": 2, "outer_planes_before_relaxing": "Al, Mg₂ at 0.6 Å, O₈ at 1.3 Å, Al₆ at 2.3 Å", "on_the_relaxed_bare_face": "each element's outermost atom lies at a depth of 0.0 Å for Al, 0.3 Å for Mg and 0.6 Å for O", "hse06_gap_eV": 7.27, "r2scan_rvv10_gap_without_spin_orbit_coupling_eV": 6.22, "spin_orbit_coupling_included": false, "bare_ionisation_energy_eV": 5.28, "bare_electron_affinity_eV": -1.99}, "film": {"formula": "BaAg5", "space_group": "P6/mmm", "lattice_lengths_A": [5.825, 5.825, 4.541], "face": "(0001)", "cells_in_the_ending": 1, "outer_planes_before_relaxing": "BaAg₂, Ag₃ at 2.3 Å", "on_the_relaxed_bare_face": "each element's outermost atom lies at a depth of 0.0 Å for Ba and 0.5 Å for Ag", "note": "The lattice lengths are the unstrained crystal's, and the bare levels the strained film's.", "bare_work_function_eV": 2.72}, "fit": "2 cells of BaAg₅(0001) on 2 of MgAl₂O₄(111), with [11-20] along [1-10], in 56.3 Å² and 148 atoms; the film is strained by −2.1% and −2.1% in the plane and +2.2% along its normal", "values": {"electron_barrier_eV": 3.76, "hole_barrier_eV": 3.51, "work_of_separation_J_per_m2": 2.36, "shortest_distance_across_A": 2.46, "interface_dipole_eV": 0.95}, "standard_errors": {"electron_barrier_eV": 0.17, "hole_barrier_eV": 0.17, "interface_dipole_eV": 0.17}, "definitions": {"electron_barrier_eV": "The substrate's conduction edge less the Fermi level.", "hole_barrier_eV": "The Fermi level less the substrate's valence edge.", "work_of_separation_J_per_m2": "The energy to part the interface into two relaxed slabs, with the film still strained.", "shortest_distance_across_A": "The shortest distance between an atom of the substrate and one of the film.", "interface_dipole_eV": "How far joining raises the film's levels against the substrate's, from where a common vacuum level puts them.", "standard_errors": "Rough allowances for tied endings, a field in a slab, charge in r²SCAN's bands or a semimetal's gap on the k-mesh. They aren't statistical, and leave out the method's own error."}, "search": ["the learned potential PET-MAD, with D3's dispersion, relaxed 32 placings of 2 pairs of endings, and has a work of separation of 2.33 J/m² for this one", "MgAl₂O₄(111) is made neutral by a partly filled outer plane, and ends, before relaxing and in 2 cells of its face, in Al, Mg₂ at 0.6 Å, O₈ at 1.3 Å, Al₆ at 2.3 Å", "BaAg₅ ends, before relaxing and in one cell of its face, in BaAg₂, Ag₃ at 2.3 Å"], "other_endings": ["in the same DFT with BaAg₅ ending in Ag₃, BaAg₂ at 2.3 Å, which ranks 0.61 J/m² behind: electron barrier 3.51 eV, hole barrier 3.76 eV, dipole +2.72 eV and work of separation 1.75 J/m², with a bare work function of 4.24 eV for BaAg₅ and Ag–O nearest across (its joined cell's furthest atom, of Mg, moved 0.96 Å; less sure, for a field in a slab and states deep in a bare slab's gap)"], "bonding": "shortest distance across 2.46 Å (Ba–O, the film's atom first); contacts within 1.17 times their covalent radii and 0.7 Å of both atoms' shortest: Ba–O 7.1 per nm² at 2.46–2.77 Å, Ag–Al 1.8 per nm² at 2.46 Å, Ag–Mg 3.6 per nm² at 2.94–2.97 Å, Ba–Al 1.8 per nm² at 3.16 Å", "structure": {"cell_A": [[-2.85, 4.937, 0.0], [-8.551, -4.937, 0.0], [0.0, 0.0, 46.08]], "symbols": "Al Mg Mg O O O O O O O O Al Al Al Al Al Al O O O O O O O O Mg Mg Al Al Mg Mg O O O O O O O O Al Al Al Al Al Al O O O O O O O O Mg Mg Al Al Mg Mg O O O O O O O O Al Al Al Al Al Al O O O O O O O O Mg Mg Al Al Mg Mg O O O O O O O O Al Al Al Al Al Al O O O O O O O O Mg Mg Al Ag Ag Ag Ba Ag Ag Ag Ag Ag Ba Ag Ag Ag Ag Ag Ba Ag Ag Ag Ag Ag Ba Ag Ag Ag Ag Ag Ba Ag Ag Ag Ag Ag Ba Ag Ag", "substrate_atoms": 112, "positions_from_the_learned_potential_A": [[-5.71, 3.28, 7.03], [-8.65, 1.59, 7.41], [-2.75, 1.71, 7.48], [-7.18, -2.41, 8.11], [-4.18, -2.41, 7.83], [-8.53, -0.07, 8.11], [-4.41, 2.51, 7.82], [-9.87, -2.41, 8.16], [-2.88, -0.14, 7.81], [-2.87, 4.93, 8.14], [-5.69, 0.01, 8.15], [-4.37, -0.79, 9.12], [-4.16, 4.18, 9.14], [-5.72, 1.55, 9.12], [-9.93, -0.8, 9.01], [-7.17, -0.85, 8.98], [-8.51, -3.26, 9.01], [-2.85, -1.64, 9.91], [-8.52, -1.63, 10.09], [-6.94, 0.78, 10.25], [-7.32, -4.22, 10.24], [-5.65, -1.46, 10.25], [-1.31, 0.7, 10.25], [-4.38, 0.76, 10.19], [-2.9, 3.45, 10.25], [-8.59, 1.62, 10.82], [-2.81, 1.67, 10.87], [-8.54, -4.93, 11.42], [-5.72, -0.01, 11.44], [-5.7, 3.29, 11.93], [-8.55, -1.65, 11.98], [-4.43, -0.73, 12.66], [-1.27, -0.73, 12.66], [-5.7, 1.47, 12.66], [-10.13, -0.73, 12.66], [-6.97, -0.73, 12.66], [-8.55, -3.47, 12.66], [-5.7, -3.29, 12.79], [-2.85, 1.65, 12.79], [-1.43, 0.82, 13.76], [-7.13, -4.11, 13.76], [-2.85, 3.29, 13.76], [-7.13, 0.82, 13.76], [-4.28, 0.82, 13.76], [-5.7, -1.65, 13.76], [-0.0, -0.0, 14.74], [-5.7, -0.0, 14.74], [-4.12, 2.38, 14.87], [-4.43, -2.56, 14.87], [-2.85, 0.18, 14.87], [-6.97, -2.56, 14.87], [-1.58, 2.38, 14.87], [-8.55, 0.18, 14.87], [-2.85, -1.65, 15.51], [-8.55, -1.65, 15.51], [-5.7, -3.29, 16.09], [-2.85, 1.65, 16.09], [-0.0, -0.0, 16.67], [-5.7, -0.0, 16.67], [-1.58, 0.91, 17.32], [-6.97, -4.03, 17.32], [-2.85, 3.11, 17.32], [-7.28, 0.91, 17.32], [-4.12, 0.91, 17.32], [-5.7, -1.82, 17.32], [-2.85, -1.65, 17.44], [-8.55, -1.65, 17.44], [-7.13, -2.47, 18.42], [-4.28, -2.47, 18.42], [-8.55, 0.0, 18.42], [-4.28, 2.47, 18.42], [-1.43, 2.47, 18.42], [-2.85, -0.0, 18.42], [-5.7, -3.29, 19.39], [-2.85, 1.65, 19.39], [-9.82, -0.91, 19.52], [-1.58, -0.91, 19.52], [-8.55, -3.11, 19.52], [-4.12, -0.91, 19.52], [-7.28, -0.91, 19.52], [-5.7, 1.82, 19.52], [-11.4, -0.0, 20.19], [-5.7, -0.0, 20.15], [-5.68, 3.3, 20.73], [-8.58, -1.64, 20.75], [-8.57, 1.63, 21.31], [-2.83, 1.65, 21.34], [-7.28, -2.38, 21.94], [-6.98, 2.53, 21.96], [-8.54, -0.18, 21.97], [-4.44, 2.54, 21.96], [-9.81, -2.36, 21.97], [-2.85, -0.19, 21.98], [-0.01, 0.0, 22.12], [-5.68, -0.04, 22.11], [-4.23, -0.87, 23.02], [-1.39, -0.79, 23.17], [-5.67, 1.65, 23.0], [-10.02, -0.81, 23.2], [-7.17, -0.87, 23.0], [-8.57, -3.31, 23.07], [-5.72, 3.25, 24.06], [-8.53, -1.63, 24.07], [-6.93, 0.71, 24.12], [-7.22, -4.1, 24.12], [-5.69, -1.55, 24.19], [-1.33, 0.8, 24.17], [-4.43, 0.7, 24.19], [-2.88, 3.39, 24.13], [-8.47, 1.55, 24.74], [-2.88, 1.65, 24.75], [-5.72, -0.07, 25.2], [-5.47, -2.16, 39.05], [-9.74, 0.31, 39.05], [-6.89, 0.31, 39.05], [-8.31, -2.16, 36.9], [-5.46, -0.51, 36.75], [-8.31, 1.13, 36.75], [-5.46, -2.16, 34.46], [-9.74, 0.31, 34.46], [-6.89, 0.31, 34.46], [-8.34, -2.11, 32.02], [-5.44, -0.58, 32.17], [-8.36, 1.2, 32.15], [-5.46, -2.17, 29.68], [-9.76, 0.38, 29.84], [-6.89, 0.33, 29.95], [-8.43, -2.94, 26.21], [-5.56, -0.27, 27.62], [-8.21, 0.84, 27.51], [-2.62, 2.78, 39.05], [-4.04, 0.31, 39.05], [-1.19, 0.31, 39.05], [-5.46, 2.77, 36.9], [-2.61, 4.42, 36.75], [-2.61, 1.13, 36.75], [-2.61, 2.77, 34.46], [-4.04, 0.31, 34.46], [-1.19, 0.31, 34.46], [-5.44, 2.73, 32.05], [-2.65, 4.51, 32.15], [-2.56, 1.06, 32.16], [-2.63, 2.77, 29.97], [-4.01, 0.24, 29.89], [-1.18, 0.29, 29.63], [-5.47, 3.28, 26.58], [-10.63, -0.9, 27.59], [-3.01, 1.41, 27.62]], "relaxed_positions_A": [[-5.71, 3.28, 7.03], [-8.65, 1.59, 7.41], [-2.75, 1.71, 7.48], [-7.18, -2.41, 8.11], [-4.18, -2.41, 7.83], [-8.53, -0.07, 8.11], [-4.41, 2.51, 7.82], [-9.87, -2.41, 8.16], [-2.88, -0.14, 7.81], [-2.87, 4.93, 8.14], [-5.69, 0.01, 8.15], [-4.37, -0.79, 9.12], [-4.16, 4.18, 9.14], [-5.72, 1.55, 9.12], [-9.93, -0.8, 9.01], [-7.17, -0.85, 8.98], [-8.51, -3.26, 9.01], [-2.85, -1.64, 9.91], [-8.52, -1.63, 10.09], [-6.94, 0.78, 10.25], [-7.32, -4.22, 10.24], [-5.65, -1.46, 10.25], [-1.31, 0.7, 10.25], [-4.38, 0.76, 10.19], [-2.9, 3.45, 10.25], [-8.59, 1.62, 10.82], [-2.81, 1.67, 10.87], [-8.54, -4.93, 11.42], [-5.72, -0.01, 11.44], [-5.7, 3.29, 11.93], [-8.55, -1.65, 11.98], [-4.43, -0.73, 12.66], [-1.27, -0.73, 12.66], [-5.7, 1.47, 12.66], [-10.13, -0.73, 12.66], [-6.97, -0.73, 12.66], [-8.55, -3.47, 12.66], [-5.7, -3.29, 12.79], [-2.85, 1.65, 12.79], [-1.43, 0.82, 13.76], [-7.13, -4.11, 13.76], [-2.85, 3.29, 13.76], [-7.13, 0.82, 13.76], [-4.28, 0.82, 13.76], [-5.7, -1.65, 13.76], [0.0, 0.0, 14.74], [-5.7, 0.0, 14.74], [-4.12, 2.38, 14.87], [-4.43, -2.56, 14.87], [-2.85, 0.18, 14.87], [-6.97, -2.56, 14.87], [-1.58, 2.38, 14.87], [-8.55, 0.18, 14.87], [-2.85, -1.65, 15.51], [-8.55, -1.65, 15.51], [-5.7, -3.29, 16.09], [-2.85, 1.65, 16.09], [0.0, 0.0, 16.67], [-5.7, 0.0, 16.67], [-1.58, 0.91, 17.32], [-6.97, -4.03, 17.32], [-2.85, 3.11, 17.32], [-7.28, 0.91, 17.32], [-4.12, 0.91, 17.32], [-5.7, -1.82, 17.32], [-2.85, -1.65, 17.44], [-8.55, -1.65, 17.44], [-7.13, -2.47, 18.42], [-4.28, -2.47, 18.42], [-8.55, 0.0, 18.42], [-4.28, 2.47, 18.42], [-1.43, 2.47, 18.42], [-2.85, 0.0, 18.42], [-5.7, -3.29, 19.39], [-2.85, 1.65, 19.39], [-9.82, -0.91, 19.52], [-1.58, -0.91, 19.52], [-8.55, -3.11, 19.52], [-4.12, -0.91, 19.52], [-7.28, -0.91, 19.52], [-5.7, 1.82, 19.52], [-11.4, -0.0, 20.17], [-5.7, -0.0, 20.14], [-5.68, 3.3, 20.72], [-8.58, -1.64, 20.74], [-8.58, 1.63, 21.31], [-2.83, 1.65, 21.33], [-7.29, -2.38, 21.95], [-6.98, 2.53, 21.97], [-8.55, -0.17, 21.98], [-4.44, 2.54, 21.97], [-9.82, -2.36, 21.99], [-2.85, -0.19, 21.99], [-0.01, 0.0, 22.12], [-5.68, -0.04, 22.11], [-4.24, -0.87, 23.02], [-1.39, -0.8, 23.16], [-5.68, 1.65, 23.0], [-10.02, -0.81, 23.2], [-7.17, -0.87, 23.01], [-8.57, -3.31, 23.07], [-5.73, 3.25, 24.06], [-8.53, -1.62, 24.08], [-6.93, 0.7, 24.14], [-7.23, -4.11, 24.13], [-5.69, -1.54, 24.2], [-1.32, 0.78, 24.19], [-4.44, 0.7, 24.21], [-2.89, 3.4, 24.15], [-8.48, 1.55, 24.72], [-2.88, 1.65, 24.71], [-5.73, -0.07, 25.21], [-5.46, -2.16, 39.07], [-9.74, 0.31, 39.07], [-6.89, 0.31, 39.07], [-8.3, -2.16, 36.93], [-5.45, -0.51, 36.77], [-8.3, 1.13, 36.77], [-5.45, -2.16, 34.48], [-9.73, 0.31, 34.48], [-6.88, 0.31, 34.48], [-8.33, -2.09, 31.99], [-5.41, -0.6, 32.19], [-8.35, 1.2, 32.17], [-5.42, -2.18, 29.69], [-9.72, 0.35, 29.86], [-6.87, 0.3, 29.98], [-8.43, -2.92, 26.21], [-5.5, -0.19, 27.66], [-8.18, 0.79, 27.55], [-2.61, 2.78, 39.07], [-4.03, 0.31, 39.07], [-1.19, 0.31, 39.07], [-5.45, 2.78, 36.93], [-2.6, 4.42, 36.77], [-2.6, 1.13, 36.77], [-2.6, 2.78, 34.48], [-4.03, 0.31, 34.48], [-1.18, 0.31, 34.48], [-5.41, 2.7, 32.01], [-2.64, 4.51, 32.16], [-2.54, 1.05, 32.18], [-2.6, 2.77, 29.99], [-4.0, 0.25, 29.95], [-1.16, 0.29, 29.67], [-5.39, 3.3, 26.5], [-10.63, -0.9, 27.63], [-2.98, 1.38, 27.66]], "largest_force_eV_per_A": 0.038}, "notes_on_the_results": {"warnings": ["The slab of MgAl₂O₄ carries a field, by which its levels are put 1.14 eV lower at the interface than in its middle. The values are less sure for that.", "Alone, the slab of MgAl₂O₄ has states deep in its gap, as a face that isn't fully reconstructed does. Its bare levels, the dipole and the work may therefore be far from a real surface's, and so may the line-up where the crystals hardly bond.", "The joined cell has rearranged, moving an atom of Ba in BaAg₅ by 1.5 Å, and another search could end elsewhere."]}, "run_times": ["structure search with the learned potential PET-MAD and D3 (148 atoms): 514 s on 16 vCPUs (AMD EPYC).", "r²SCAN+rVV10 potentials and edges of a bulk crystal in our DFT code (14 atoms): 4 s on 16 vCPUs (AMD EPYC).", "HSE06 band edges of a bulk crystal in our DFT code (14 atoms): 11 s on 16 vCPUs (Intel Xeon).", "r²SCAN+rVV10 relaxation of a slab in our DFT code, 5 runs (36 to 148 atoms): 59 to 939 s each on 16 vCPUs (AMD EPYC, Intel Xeon).", "r²SCAN+rVV10 single point of a slab in our DFT code, 5 runs (36 to 148 atoms): 50 to 837 s each on 16 vCPUs (Intel Xeon)."]}